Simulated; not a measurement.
{"series": "Adsorption of CHx on α-cristobalite SiO₂(101) with 2.4 OSiMe₃ and 2.4 OH per nm²", "what_changes": "the number of H", "about": "These values are gathered from the members' own records, and the series may have further members that aren't given here. A pair of members is compared in the methods that have both. The methods disagree on it if two put it in opposite orders, each by more than any stated margin, and it's otherwise too close to tell if one is within that margin. Signs are counted likewise. A percentage is null where the mean size is within the margin. Agreement between methods doesn't show that they're right.", "quantities": [{"quantity": "adsorption energy, in eV", "methods_and_checks": ["Plane-wave PAW DFT, with one adsorbate in a periodic slab's cell. A learned potential proposed the poses, r²SCAN+rVV10 relaxed the best, and the other functionals took its lowest structure, which they relaxed again on metals and left as it was elsewhere, so another form may be lower in them. Each value is for the lowest structure found in which the adsorbate stays whole, counted from the clean slab and the free adsorbate, and is negative for binding. A member that reacted in every start, or in effect in its lowest structure, is missing. Reactions weren't searched for and no barrier was calculated, so a member with no remark on a lower product may be only metastable too. Members can also differ in their cell, as each one's coverage shows, and unlike surfaces in their slab's thickness and in how fully they're ended."], "members": [{"member": "CH2", "note": "0.6 per nm²; no bond to the surface, reaching below the outermost atoms; the search also met a lower product of a reaction, at -4.23 eV in r²SCAN+rVV10; its class is unchecked against measurements; its own record has a doubt", "r²SCAN+rVV10": -0.25, "rev-vdW-DF2": -0.26, "RPBE-D3": -0.21, "HSE06-D3": -0.24, "ωB97M-V": -0.25}, {"member": "CH3", "note": "0.6 per nm²; no bond to the surface, reaching below the outermost atoms; the search also met a lower product of a reaction, at -0.42 eV in r²SCAN+rVV10; its class is unchecked against measurements; its own record has a doubt", "r²SCAN+rVV10": -0.25, "rev-vdW-DF2": -0.23, "RPBE-D3": -0.23, "HSE06-D3": -0.24, "ωB97M-V": -0.27}, {"member": "CH4", "note": "0.6 per nm²; no bond to the surface, reaching below the outermost atoms; its class is unchecked against measurements", "r²SCAN+rVV10": -0.22, "rev-vdW-DF2": -0.19, "RPBE-D3": -0.22, "HSE06-D3": -0.23, "ωB97M-V": -0.24}], "agreement": {"margin": 0.05, "all methods": {"on_each_member's_sign": {"agree": 3, "disagree": 0}, "on_each_pair's_order": {"agree": 0, "disagree": 0, "too_close_to_tell": 3}}, "rev-vdW-DF2 against r²SCAN+rVV10": {"on_each_member's_sign": {"agree": 3, "disagree": 0}, "on_each_pair's_order": {"agree": 0, "disagree": 0, "too_close_to_tell": 3}, "mean_difference": 0.0133, "mean_absolute_difference_as_percent_of_the_mean_size": 8.3, "mean_absolute_difference_in_changes_between_members_as_percent_of_their_mean_size": null}, "RPBE-D3 against r²SCAN+rVV10": {"on_each_member's_sign": {"agree": 3, "disagree": 0}, "on_each_pair's_order": {"agree": 0, "disagree": 0, "too_close_to_tell": 3}, "mean_difference": 0.02, "mean_absolute_difference_as_percent_of_the_mean_size": 8.3, "mean_absolute_difference_in_changes_between_members_as_percent_of_their_mean_size": null}, "HSE06-D3 against r²SCAN+rVV10": {"on_each_member's_sign": {"agree": 3, "disagree": 0}, "on_each_pair's_order": {"agree": 0, "disagree": 0, "too_close_to_tell": 3}, "mean_difference": 0.00333, "mean_absolute_difference_as_percent_of_the_mean_size": 4.2, "mean_absolute_difference_in_changes_between_members_as_percent_of_their_mean_size": null}, "ωB97M-V against r²SCAN+rVV10": {"on_each_member's_sign": {"agree": 3, "disagree": 0}, "on_each_pair's_order": {"agree": 0, "disagree": 0, "too_close_to_tell": 3}, "mean_difference": -0.0133, "mean_absolute_difference_as_percent_of_the_mean_size": 5.6, "mean_absolute_difference_in_changes_between_members_as_percent_of_their_mean_size": null}}}]}